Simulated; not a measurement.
{"material": "I4₁/amd YSi₂(001) on P6₃/mmc MoS₂(0001)", "family": "metals on semiconductors and insulators", "design": {"substrate": "MoS2", "film": "YSi2", "fit": 1}, "method": "One abrupt interface between two stoichiometric slabs in vacuum, at 0 K, with the film strained to the substrate. Indices are on the axes of each space group's standard setting. Each crystal was relaxed beforehand in r²SCAN+rVV10 in VASP. The learned potential PET-MAD ranked its faces and endings, and with D3 chose the arrangement, and but for magnetic metals and some other magnets set the film's thinning and inner displacements and each slab's far face, which DFT holds as they are. r²SCAN+rVV10 in our DFT code (PAW, 480 eV, dipole correction) relaxed up to 6 Å on each side of the interface, and the same atoms of each slab alone, for up to three pairs of endings. The values are those of the pair with the highest work of separation less the cost of its two cuts, which is the potential's less what the bare slabs gain in DFT. Band edges are those of the unstrained bulk crystals in HSE06, plus any spin–orbit shift from r²SCAN in VASP, lined up by the atoms' potentials in each slab's middle, and followed to the interface along any field there.", "check_against_measurements": {"summary": "The barriers were compared with published measurements on 249 pairs, whatever face was measured and with a pair's two barriers related by its measured gap, and were 0.45 eV off for electrons and 0.53 for holes (root mean square), with the largest misses on wide gaps. Their differences between two substrates under one metal beat predicting none, though for electrons only narrowly without the gaps of over 5 eV, but those between two metals on one substrate didn't: they were 0.44 eV off against 0.38, though 70% of those measured at 0.2 eV or more had the right sign. The works were compared with those of 62 pairs, mostly from liquid drops on ceramics or glass and then raised by 28% (the median by which the solid metals' calculated surface energies exceed their liquids' measured surface tensions), and were 0.76 J/m² too high on average, most of all on nitrides, SiC and diamond, and their differences were worse than predicting none (1.04 against 0.54 J/m²). The dipole is unchecked. Where two metals' barriers were calculated to differ by 0.65 eV or more, the measured difference was typically a third of that, so a ranking of metals is the calculation's, and may not hold in real contacts. The 25 electron barriers that were calculated at 0.6 eV or less, with 1.5 eV or more for holes, were 0.5 eV too low on average. About a fifth of the library was added after this comparison: most of its magnets, ordered alloys and semimetals, every crystal of over 24 atoms, and those with Pr, Nd or a noble gas. Eleven electron barriers with those metals, seven of them Cr's, were then 0.77 eV off, or 0.43 without Cr on BN, which was 2.2 eV too low. Three more were stopped unfinished.", "properties": {"electron barrier": {"bar": "missed, with an error in a change of substrate of 0.63 eV, against a bar of 0.40 and 1.31 for predicting no change", "least_change_taken_as_resolved": "0.65 eV"}, "hole barrier": {"bar": "missed, with an error in a change of substrate of 0.80 eV, against a bar of 0.40 and 1.71 for predicting no change", "least_change_taken_as_resolved": "0.8 eV"}}, "failed": {"a barrier's change between two metals on one substrate": "an error of 0.44 eV, against a bar of 0.40 and 0.38 for predicting no change", "work of separation": "an error in a change of 1.04 J/m², against a bar of 0.45 and 0.54 for predicting no change"}}, "known_limit": "Against measurements of liquid metals on crystals with a gap, this method's works of separation did worse than predicting no change. They are those of ideal, clean faces, and can be many times the measured ones, above all on diamond, SiC and nitrides.", "warnings": ["Nothing tests how far the two crystals would react in time, or whether this interface could be grown. Other faces, endings or oxygen contents can give very different values."], "substrate": {"formula": "MoS2", "space_group": "P6_3/mmc", "lattice_lengths_A": [3.175, 3.175, 12.402], "face": "(0001)", "cells_in_the_ending": 1, "outer_planes_before_relaxing": "S, Mo at 1.6 Å", "on_the_relaxed_bare_face": "each element's outermost atom lies at a depth of 0.0 Å for S and 1.6 Å for Mo", "hse06_gap_eV": 1.45, "r2scan_rvv10_gap_without_spin_orbit_coupling_eV": 1.01, "spin_orbit_coupling_included": true, "bare_ionisation_energy_eV": 5.73, "bare_electron_affinity_eV": 4.29}, "film": {"formula": "YSi2", "space_group": "I4_1/amd", "lattice_lengths_A": [3.953, 3.953, 14.593], "face": "(001)", "cells_in_the_ending": 1, "outer_planes_before_relaxing": "Si, Y at 1.2 Å, Si at 2.4 Å", "on_the_relaxed_bare_face": "each element's outermost atom lies at a depth of 0.0 Å for Si and 1.1 Å for Y", "note": "The lattice lengths are the unstrained crystal's, and the bare levels the strained film's.", "bare_work_function_eV": 4.57}, "fit": "5 cells of YSi₂(001) on 9 of MoS₂(0001), with [1-10] along [10-10], in 78.6 Å² and 168 atoms; the film is strained by +2.2% and −1.6% in the plane and −0.2% along its normal", "values": {"electron_barrier_eV": 0.39, "hole_barrier_eV": 1.05, "work_of_separation_J_per_m2": 0.35, "shortest_distance_across_A": 2.86, "interface_dipole_eV": -0.11}, "standard_errors": {}, "definitions": {"electron_barrier_eV": "The substrate's conduction edge less the Fermi level.", "hole_barrier_eV": "The Fermi level less the substrate's valence edge.", "work_of_separation_J_per_m2": "The energy to part the interface into two relaxed slabs, with the film still strained.", "shortest_distance_across_A": "The shortest distance between an atom of the substrate and one of the film.", "interface_dipole_eV": "How far joining raises the film's levels against the substrate's, from where a common vacuum level puts them."}, "search": ["the learned potential PET-MAD, with D3's dispersion, relaxed 32 placings, and has a work of separation of 0.49 J/m² for this one", "MoS₂ ends, before relaxing and in one cell of its face, in S, Mo at 1.6 Å", "YSi₂ ends, before relaxing and in one cell of its face, in Si, Y at 1.2 Å, Si at 2.4 Å"], "other_endings": [], "bonding": "shortest distance across 2.86 Å (Si–S, the film's atom first); contacts within 1.17 times their covalent radii and 0.7 Å of both atoms' shortest: none", "structure": {"cell_A": [[-4.762, 2.749, 0.0], [-9.524, -10.998, 0.0], [0.0, 0.0, 50.4]], "symbols": "S Mo S S Mo S S Mo S S Mo S S Mo S S Mo S S Mo S S Mo S S Mo S S Mo S S Mo S S Mo S S Mo S S Mo S S Mo S S Mo S S Mo S S Mo S S Mo S S Mo S S Mo S S Mo S S Mo S S Mo S S Mo S S Mo S S Mo S S Mo S S Mo S S Mo S S Mo S S Mo S S Mo S S Mo S S Mo S S Mo S Si Y Si Si Y Si Si Y Si Si Y Si Si Y Si Si Y Si Si Y Si Si Y Si Si Y Si Si Y Si Si Y Si Si Y Si Si Y Si Si Y Si Si Y Si Si Y Si Si Y Si Si Y Si Si Y Si Si Y Si", "substrate_atoms": 108, "positions_from_the_learned_potential_A": [[-9.53, -7.33, 6.59], [-11.11, -6.42, 8.14], [-9.53, -7.33, 9.7], [-11.11, -6.42, 12.75], [-9.52, -7.33, 14.3], [-11.11, -6.42, 15.86], [-9.52, -7.33, 18.95], [-11.11, -6.42, 20.51], [-9.52, -7.33, 22.06], [-11.11, -6.41, 25.06], [-9.51, -7.33, 26.61], [-11.1, -6.41, 28.14], [-6.35, -7.33, 6.59], [-7.94, -6.42, 8.14], [-6.35, -7.33, 9.7], [-7.94, -6.42, 12.75], [-6.35, -7.33, 14.3], [-7.94, -6.42, 15.86], [-6.35, -7.33, 18.95], [-7.94, -6.42, 20.51], [-6.35, -7.33, 22.06], [-7.93, -6.41, 25.06], [-6.34, -7.32, 26.62], [-7.93, -6.42, 28.18], [-7.94, -4.58, 6.59], [-9.53, -3.67, 8.14], [-7.94, -4.58, 9.7], [-9.52, -3.67, 12.75], [-7.94, -4.58, 14.3], [-9.52, -3.67, 15.86], [-7.94, -4.58, 18.95], [-9.52, -3.67, 20.51], [-7.94, -4.58, 22.06], [-9.52, -3.67, 25.06], [-7.93, -4.58, 26.63], [-9.52, -3.66, 28.2], [-4.76, -4.58, 6.59], [-6.35, -3.67, 8.14], [-4.76, -4.58, 9.7], [-6.35, -3.67, 12.75], [-4.76, -4.58, 14.3], [-6.35, -3.67, 15.86], [-4.76, -4.58, 18.95], [-6.35, -3.67, 20.51], [-4.76, -4.58, 22.06], [-6.35, -3.67, 25.06], [-4.77, -4.59, 26.62], [-6.34, -3.66, 28.18], [-6.35, -1.83, 6.59], [-3.18, -3.67, 8.14], [-6.35, -1.83, 9.7], [-7.94, -0.92, 12.75], [-6.35, -1.83, 14.3], [-7.94, -0.92, 15.86], [-6.35, -1.83, 18.95], [-7.94, -0.92, 20.51], [-6.35, -1.83, 22.06], [-7.94, -0.92, 25.06], [-6.34, -1.84, 26.61], [-7.93, -0.92, 28.14], [-3.18, -1.83, 6.59], [-4.76, -0.92, 8.14], [-3.18, -1.83, 9.7], [-4.76, -0.92, 12.75], [-3.17, -1.83, 14.3], [-4.76, -0.92, 15.86], [-3.17, -1.83, 18.95], [-4.76, -0.92, 20.51], [-3.17, -1.83, 22.06], [-4.75, -0.91, 25.06], [-3.16, -1.83, 26.62], [-4.75, -0.91, 28.16], [-4.76, 0.92, 6.59], [-1.59, -0.92, 8.14], [-4.76, 0.92, 9.7], [-1.59, -0.92, 12.75], [-4.76, 0.92, 14.3], [-1.59, -0.92, 15.86], [-4.76, 0.92, 18.95], [-1.59, -0.92, 20.51], [-4.76, 0.92, 22.06], [-1.58, -0.92, 25.06], [-4.76, 0.92, 26.63], [-1.58, -0.92, 28.19], [-11.11, -10.08, 6.59], [-3.18, 1.83, 8.14], [-11.11, -10.08, 9.7], [-3.17, 1.83, 12.75], [-11.11, -10.08, 14.3], [-3.17, 1.83, 15.86], [-11.11, -10.08, 18.95], [-3.17, 1.83, 20.51], [-11.11, -10.08, 22.06], [-3.17, 1.83, 25.06], [-1.59, 0.91, 26.62], [-12.69, -9.16, 28.19], [-12.7, -7.33, 6.59], [-9.53, -9.16, 8.14], [-12.7, -7.33, 9.7], [-9.52, -9.16, 12.75], [-12.7, -7.33, 14.3], [-9.52, -9.16, 15.86], [-12.7, -7.33, 18.95], [-9.52, -9.16, 20.51], [-12.7, -7.33, 22.06], [-9.52, -9.17, 25.06], [-12.7, -7.34, 26.61], [-9.52, -9.17, 28.16], [-5.17, -4.51, 43.81], [-3.74, -2.04, 42.72], [-5.16, -4.51, 41.52], [-5.65, -2.59, 40.28], [-8.03, -1.21, 39.09], [-5.65, -2.59, 37.98], [-3.74, -2.04, 36.73], [-5.17, -4.51, 35.6], [-3.74, -2.03, 34.43], [-8.02, -1.21, 33.18], [-5.65, -2.59, 32.0], [-8.02, -1.19, 30.84], [-8.98, -5.61, 43.81], [-7.55, -3.14, 42.72], [-8.97, -5.61, 41.52], [-9.46, -3.69, 40.28], [-7.08, -5.06, 39.09], [-9.46, -3.69, 37.98], [-7.55, -3.13, 36.73], [-8.98, -5.61, 35.6], [-7.56, -3.13, 34.43], [-7.07, -5.06, 33.2], [-9.46, -3.68, 31.92], [-7.08, -5.06, 30.9], [-2.31, 0.44, 43.81], [-10.4, -8.09, 42.72], [-2.31, 0.44, 41.52], [-12.31, -8.64, 40.28], [-9.93, -10.01, 39.09], [-12.31, -8.64, 37.98], [-10.41, -8.08, 36.73], [-2.31, 0.44, 35.6], [-10.41, -8.09, 34.42], [-9.93, -10.01, 33.18], [-12.31, -8.64, 31.95], [-9.9, -9.98, 30.86], [-12.79, -6.71, 43.81], [-6.59, -6.99, 42.72], [-12.78, -6.71, 41.52], [-8.5, -7.54, 40.28], [-10.89, -6.16, 39.09], [-8.5, -7.54, 37.98], [-6.6, -6.98, 36.73], [-12.79, -6.71, 35.6], [-6.59, -6.99, 34.43], [-10.88, -6.16, 33.19], [-8.5, -7.53, 32.01], [-10.9, -6.18, 30.85], [-6.12, -0.66, 43.81], [-4.69, 1.81, 42.72], [-6.12, -0.66, 41.52], [-1.84, -1.49, 40.28], [-4.22, -0.11, 39.09], [-1.84, -1.49, 37.98], [-4.7, 1.81, 36.73], [-6.13, -0.66, 35.6], [-4.7, 1.81, 34.42], [-4.21, -0.11, 33.18], [-1.82, -1.48, 31.94], [-4.24, -0.15, 30.86]], "relaxed_positions_A": [[-9.53, -7.33, 6.59], [-11.11, -6.42, 8.14], [-9.53, -7.33, 9.7], [-11.11, -6.42, 12.75], [-9.52, -7.33, 14.3], [-11.11, -6.42, 15.86], [-9.52, -7.33, 18.95], [-11.11, -6.42, 20.51], [-9.52, -7.33, 22.06], [-11.1, -6.41, 25.06], [-9.51, -7.33, 26.61], [-11.1, -6.42, 28.16], [-6.35, -7.33, 6.59], [-7.94, -6.42, 8.14], [-6.35, -7.33, 9.7], [-7.94, -6.42, 12.75], [-6.35, -7.33, 14.3], [-7.94, -6.42, 15.86], [-6.35, -7.33, 18.95], [-7.94, -6.42, 20.51], [-6.35, -7.33, 22.06], [-7.92, -6.41, 25.08], [-6.34, -7.33, 26.63], [-7.93, -6.43, 28.19], [-7.94, -4.58, 6.59], [-9.53, -3.67, 8.14], [-7.94, -4.58, 9.7], [-9.52, -3.67, 12.75], [-7.94, -4.58, 14.3], [-9.52, -3.67, 15.86], [-7.94, -4.58, 18.95], [-9.52, -3.67, 20.51], [-7.94, -4.58, 22.06], [-9.51, -3.67, 25.09], [-7.92, -4.58, 26.65], [-9.51, -3.67, 28.22], [-4.76, -4.58, 6.59], [-6.35, -3.67, 8.14], [-4.76, -4.58, 9.7], [-6.35, -3.67, 12.75], [-4.76, -4.58, 14.3], [-6.35, -3.67, 15.86], [-4.76, -4.58, 18.95], [-6.35, -3.67, 20.51], [-4.76, -4.58, 22.06], [-6.34, -3.68, 25.08], [-4.75, -4.59, 26.63], [-6.33, -3.66, 28.19], [-6.35, -1.83, 6.59], [-3.18, -3.67, 8.14], [-6.35, -1.83, 9.7], [-7.94, -0.92, 12.75], [-6.35, -1.83, 14.3], [-7.94, -0.92, 15.86], [-6.35, -1.83, 18.95], [-7.94, -0.92, 20.51], [-6.35, -1.83, 22.06], [-7.93, -0.92, 25.06], [-6.34, -1.84, 26.61], [-7.92, -0.92, 28.16], [-3.18, -1.83, 6.59], [-4.76, -0.92, 8.14], [-3.18, -1.83, 9.7], [-4.76, -0.92, 12.75], [-3.17, -1.83, 14.3], [-4.76, -0.92, 15.86], [-3.17, -1.83, 18.95], [-4.76, -0.92, 20.51], [-3.17, -1.83, 22.06], [-4.75, -0.91, 25.07], [-3.16, -1.83, 26.62], [-4.75, -0.93, 28.17], [-4.76, 0.92, 6.59], [-1.59, -0.92, 8.14], [-4.76, 0.92, 9.7], [-1.59, -0.92, 12.75], [-4.76, 0.92, 14.3], [-1.59, -0.92, 15.86], [-4.76, 0.92, 18.95], [-1.59, -0.92, 20.51], [-4.76, 0.92, 22.06], [-1.57, -0.92, 25.08], [-4.75, 0.92, 26.64], [-1.58, -0.93, 28.21], [-11.11, -10.08, 6.59], [-3.18, 1.83, 8.14], [-11.11, -10.08, 9.7], [-3.17, 1.83, 12.75], [-11.11, -10.08, 14.3], [-3.17, 1.83, 15.86], [-11.11, -10.08, 18.95], [-3.17, 1.83, 20.51], [-11.11, -10.08, 22.06], [-3.16, 1.82, 25.08], [-1.58, 0.91, 26.64], [-12.68, -9.16, 28.21], [-12.7, -7.33, 6.59], [-9.53, -9.16, 8.14], [-12.7, -7.33, 9.7], [-9.52, -9.16, 12.75], [-12.7, -7.33, 14.3], [-9.52, -9.16, 15.86], [-12.7, -7.33, 18.95], [-9.52, -9.16, 20.51], [-12.7, -7.33, 22.06], [-9.52, -9.17, 25.07], [-12.69, -7.34, 26.62], [-9.5, -9.16, 28.17], [-5.17, -4.51, 43.88], [-3.74, -2.03, 42.79], [-5.17, -4.5, 41.59], [-5.65, -2.58, 40.35], [-8.04, -1.21, 39.16], [-5.65, -2.58, 38.04], [-3.75, -2.03, 36.8], [-5.18, -4.5, 35.69], [-3.74, -2.03, 34.5], [-8.04, -1.21, 33.3], [-5.66, -2.58, 32.12], [-8.03, -1.2, 31.0], [-8.98, -5.61, 43.88], [-7.55, -3.13, 42.79], [-8.98, -5.6, 41.59], [-9.46, -3.68, 40.35], [-7.08, -5.06, 39.16], [-9.46, -3.68, 38.04], [-7.56, -3.13, 36.8], [-8.99, -5.6, 35.69], [-7.57, -3.14, 34.5], [-7.09, -5.05, 33.28], [-9.47, -3.68, 32.03], [-7.09, -5.05, 31.01], [-2.32, 0.44, 43.88], [-10.41, -8.08, 42.79], [-2.31, 0.44, 41.59], [-12.32, -8.63, 40.35], [-9.94, -10.0, 39.16], [-12.32, -8.63, 38.04], [-10.42, -8.08, 36.8], [-2.32, 0.44, 35.69], [-10.42, -8.08, 34.5], [-9.95, -10.01, 33.29], [-12.33, -8.63, 32.08], [-9.94, -9.99, 31.01], [-12.79, -6.71, 43.88], [-6.6, -6.98, 42.79], [-12.79, -6.7, 41.59], [-8.51, -7.53, 40.35], [-10.89, -6.16, 39.16], [-8.51, -7.53, 38.04], [-6.61, -6.98, 36.8], [-12.8, -6.7, 35.69], [-6.6, -6.97, 34.5], [-10.89, -6.15, 33.3], [-8.51, -7.53, 32.12], [-10.9, -6.16, 31.0], [-6.13, -0.66, 43.88], [-4.7, 1.82, 42.79], [-6.12, -0.66, 41.59], [-1.84, -1.48, 40.35], [-4.23, -0.11, 39.16], [-1.84, -1.48, 38.04], [-4.7, 1.82, 36.8], [-6.13, -0.65, 35.69], [-4.7, 1.82, 34.5], [-4.22, -0.1, 33.29], [-1.84, -1.48, 32.07], [-4.23, -0.12, 31.01]], "largest_force_eV_per_A": 0.044}, "run_times": ["structure search with the learned potential PET-MAD and D3 (168 atoms): 187 s on 16 vCPUs (AMD EPYC).", "r²SCAN+rVV10 potentials and edges of a bulk crystal in our DFT code (6 atoms): 5 s on 16 vCPUs (Intel Xeon).", "HSE06 band edges of a bulk crystal in our DFT code (6 atoms): 6 s on 16 vCPUs (AMD EPYC).", "r²SCAN+rVV10 relaxation of a slab in our DFT code, 3 runs (60 to 168 atoms): 47 to 407 s each on 16 vCPUs (AMD EPYC).", "r²SCAN+rVV10 single point of a slab in our DFT code, 3 runs (60 to 168 atoms): 55 to 233 s each on 16 vCPUs (AMD EPYC, Intel Xeon)."]}